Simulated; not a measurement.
{"material": "I4₁/amd HfSiO₄(100) on P6₃/mmc InGaO₃(0001)", "family": "junctions of semiconductors and insulators", "design": {"substrate": "InGaO3", "film": "HfSiO4", "fit": 1}, "method": "One abrupt interface between two stoichiometric slabs in vacuum, at 0 K, with the film strained to the substrate. Indices are on the axes of each space group's standard setting. Each crystal was relaxed beforehand in r²SCAN+rVV10 in VASP. The learned potential PET-MAD ranked its faces and endings, and with D3 chose the arrangement, and but for magnetic metals and some other magnets set the film's thinning and inner displacements and each slab's far face, which DFT holds as they are. r²SCAN+rVV10 in our DFT code (PAW, 480 eV, dipole correction) relaxed up to 6 Å on each side of the interface, and the same atoms of each slab alone, for up to three pairs of endings. The values are those of the pair with the highest work of separation less the cost of its two cuts, which is the potential's less what the bare slabs gain in DFT. Band edges are those of the unstrained bulk crystals in HSE06, plus any spin–orbit shift from r²SCAN in VASP, lined up by the atoms' potentials in each slab's middle, and followed to the interface along any field there.", "check_against_measurements": {"summary": "The valence offsets were compared with published measurements on 103 pairs, whatever face was measured, and the conduction offsets on 40, many of them derived from measured gaps. They were 0.91 and 0.93 eV off (root mean square). Half of the valence offsets were within 0.38 eV, but 19 missed by over 1 eV, and the worst by 3.9 eV. Sorted afterwards, those with a face that is said to be made neutral by a partly filled plane, or with a warning of a field, did no better than predicting no change, and those with a gap of over 6 eV were about 1.2 eV off. The work and the dipole are unchecked. About a fifth of the library was added after this comparison: most of its magnets, ordered alloys and semimetals, every crystal of over 24 atoms, and those with Pr, Nd or a noble gas.", "properties": {"valence offset": {"bar": "missed, with a mean error in a change of 0.92 eV, against a bar of 0.35 and 1.76 for predicting no change", "least_change_taken_as_resolved": "0.95 eV"}, "conduction offset": {"bar": "missed, with a mean error in a change of 0.70 eV, against a bar of 0.35 and 1.42 for predicting no change", "least_change_taken_as_resolved": "0.95 eV"}}}, "warnings": ["Nothing tests how far the two crystals would react in time, or whether this interface could be grown. Other faces, endings or oxygen contents can give very different values."], "caution": "Some of these results are doubtful; see the notes after them.", "substrate": {"formula": "InGaO3", "space_group": "P6_3/mmc", "lattice_lengths_A": [3.322, 3.322, 12.027], "face": "(0001)", "cells_in_the_ending": 2, "outer_planes_before_relaxing": "GaO, O₂ at 2.0 Å", "on_the_relaxed_bare_face": "each element's outermost atom lies at a depth of 0.0 Å for O, 0.7 Å for Ga and 3.5 Å for In", "hse06_gap_eV": 3.3, "r2scan_rvv10_gap_without_spin_orbit_coupling_eV": 2.19, "spin_orbit_coupling_included": true, "bare_ionisation_energy_eV": 8.01, "bare_electron_affinity_eV": 4.71}, "film": {"formula": "HfSiO4", "space_group": "I4_1/amd", "lattice_lengths_A": [6.557, 6.557, 5.963], "face": "(100)", "cells_in_the_ending": 1, "outer_planes_before_relaxing": "O₂, Hf₂Si₂O₄ at 1.2 Å, O₂ at 2.4 Å", "on_the_relaxed_bare_face": "each element's outermost atom lies at a depth of 0.0 Å for O, 1.1 Å for Si and 1.3 Å for Hf", "note": "The lattice lengths are the unstrained crystal's, and the bare levels the strained film's.", "hse06_gap_eV": 7.29, "r2scan_rvv10_gap_without_spin_orbit_coupling_eV": 6.06, "spin_orbit_coupling_included": true, "bare_ionisation_energy_eV": 9.24, "bare_electron_affinity_eV": 1.95}, "fit": "1 cell of HfSiO₄(100) on 4 of InGaO₃(0001), with [001] along [01-10], in 38.2 Å² and 132 atoms; the film is strained by +1.3% and −3.5% in the plane and +1.1% along its normal", "values": {"valence_offset_eV": 0.3, "conduction_offset_eV": 4.29, "work_of_separation_J_per_m2": 1.15, "shortest_distance_across_A": 2.12, "interface_dipole_eV": 1.53, "alignment": "staggered (type II), with the lower conduction edge in InGaO₃ and the higher valence edge in HfSiO₄"}, "standard_errors": {}, "definitions": {"valence_offset_eV": "The film's valence edge less the substrate's.", "conduction_offset_eV": "The film's conduction edge less the substrate's.", "work_of_separation_J_per_m2": "The energy to part the interface into two relaxed slabs, with the film still strained.", "shortest_distance_across_A": "The shortest distance between an atom of the substrate and one of the film.", "interface_dipole_eV": "How far joining raises the film's levels against the substrate's, from where a common vacuum level puts them."}, "search": ["the learned potential PET-MAD, with D3's dispersion, relaxed 32 placings, and has a work of separation of 1.11 J/m² for this one", "InGaO₃(0001) is made neutral by a partly filled outer plane, and ends, before relaxing and in 2 cells of its face, in GaO, O₂ at 2.0 Å", "HfSiO₄ ends, before relaxing and in one cell of its face, in O₂, Hf₂Si₂O₄ at 1.2 Å, O₂ at 2.4 Å"], "other_endings": [], "bonding": "shortest distance across 2.12 Å (O–Ga, the film's atom first); contacts within 1.17 times their covalent radii and 0.7 Å of both atoms' shortest: O–Ga 5.2 per nm² at 2.12–2.14 Å, Hf–O 5.2 per nm² at 2.12–2.19 Å", "structure": {"cell_A": [[-4.982, -2.877, 0.0], [3.322, -5.753, 0.0], [0.0, 0.0, 51.84]], "symbols": "Ga O O O In In O O Ga O Ga O O O In In O O Ga O Ga O O O In In O O O Ga Ga O O O In In O O Ga O Ga O O O In In O O Ga O Ga O O O In In O O O Ga O O Hf Hf Si Si O O O O O O O O Hf Hf Si Si O O O O O O O O Hf Hf Si Si O O O O O O O O Hf Hf Si Si O O O O O O O O Hf Hf Si Si O O O O O O O O Hf Hf Si Si O O O O O O", "substrate_atoms": 60, "positions_from_the_learned_potential_A": [[-1.29, -4.58, 7.26], [-2.06, -3.11, 6.56], [-0.04, -1.94, 9.13], [-1.62, -4.77, 9.04], [1.62, -2.9, 10.08], [-1.63, -2.86, 10.24], [1.65, -6.72, 11.25], [-3.31, -3.83, 11.17], [-1.66, -0.96, 13.16], [1.66, -2.88, 13.16], [-3.32, -3.84, 13.16], [-1.66, -2.88, 13.16], [-1.66, -0.96, 15.12], [-3.32, -3.84, 15.12], [1.66, -2.88, 16.17], [-1.66, -2.88, 16.17], [-0.0, -1.92, 17.22], [-1.66, -4.79, 17.22], [-0.0, -1.92, 19.18], [1.66, -2.88, 19.18], [-1.66, -4.79, 19.18], [-1.66, -2.88, 19.18], [-0.02, -1.93, 21.07], [-1.57, -4.79, 21.21], [-3.32, -5.75, 21.96], [-1.71, -2.83, 22.25], [1.67, -6.68, 23.16], [-3.39, -4.02, 23.25], [1.56, -3.45, 25.53], [0.63, -2.12, 24.58], [-2.95, -1.71, 7.26], [-0.4, -5.99, 6.56], [1.62, -4.82, 9.13], [0.04, -7.65, 9.04], [3.28, -5.78, 10.08], [0.03, -5.73, 10.24], [-0.01, -3.84, 11.25], [-1.65, -6.7, 11.17], [-0.0, -3.84, 13.16], [0.0, 0.0, 13.16], [-1.66, -6.71, 13.16], [-0.0, -5.75, 13.16], [-0.0, -3.84, 15.12], [-1.66, -6.71, 15.12], [0.0, 0.0, 16.17], [-0.0, -5.75, 16.17], [1.66, -4.79, 17.22], [-0.0, -7.67, 17.22], [1.66, -4.79, 19.18], [0.0, 0.0, 19.18], [-0.0, -7.67, 19.18], [-0.0, -5.75, 19.18], [1.63, -4.78, 21.14], [-0.05, -7.68, 21.16], [-0.02, -0.04, 22.12], [0.02, -5.73, 22.35], [0.02, -3.49, 23.33], [-1.56, -6.84, 23.39], [-0.12, -0.61, 25.42], [-1.8, -7.25, 25.18], [1.85, -3.25, 45.28], [-0.69, -0.88, 45.28], [-2.08, -1.69, 44.01], [-1.74, -5.32, 44.01], [0.83, -3.84, 44.2], [-4.65, -3.17, 44.2], [0.46, -5.43, 44.2], [-0.97, -7.33, 44.2], [-0.73, -3.36, 44.2], [-3.09, -3.65, 44.2], [-0.48, -0.76, 42.84], [1.64, -3.37, 42.84], [-2.45, -1.89, 41.97], [-1.37, -5.11, 41.97], [-2.97, -6.03, 40.76], [-0.86, -0.98, 40.76], [-3.36, -2.42, 40.75], [-0.46, -4.58, 40.75], [-3.64, -4.01, 40.75], [-0.19, -3.0, 40.75], [-1.55, -7.63, 40.75], [1.05, -5.13, 40.75], [-1.34, -5.1, 39.52], [-2.48, -1.9, 39.51], [1.67, -3.33, 38.67], [-0.51, -0.79, 38.67], [-2.12, -1.71, 37.44], [-1.71, -5.3, 37.44], [0.79, -3.86, 37.44], [-4.61, -3.14, 37.44], [0.52, -5.45, 37.44], [-1.02, -7.31, 37.44], [-0.72, -3.31, 37.43], [-3.1, -3.69, 37.43], [-0.51, -0.79, 36.2], [1.67, -3.34, 36.2], [-2.48, -1.9, 35.35], [-1.34, -5.11, 35.36], [-2.95, -6.02, 34.12], [-0.88, -0.98, 34.12], [-3.36, -2.43, 34.12], [-0.46, -4.58, 34.12], [-3.63, -4.01, 34.12], [-0.19, -2.99, 34.12], [-1.55, -7.63, 34.12], [1.05, -5.13, 34.12], [-1.34, -5.1, 32.89], [-2.48, -1.9, 32.88], [1.67, -3.33, 32.04], [-0.51, -0.79, 32.04], [-2.13, -1.7, 30.78], [-1.7, -5.3, 30.79], [0.77, -3.87, 30.82], [-4.62, -3.15, 30.79], [0.5, -5.45, 30.82], [-1.02, -7.32, 30.8], [-0.74, -3.32, 30.8], [-3.1, -3.69, 30.8], [-0.54, -0.78, 29.56], [1.68, -3.34, 29.61], [-2.52, -1.91, 28.72], [-1.33, -5.12, 28.7], [-2.97, -5.99, 27.56], [-0.89, -1.03, 27.42], [-3.3, -2.45, 27.43], [-0.43, -4.67, 27.41], [-3.63, -4.03, 27.55], [-0.21, -3.06, 27.45], [-1.53, -7.63, 27.29], [1.11, -5.15, 27.56], [-1.29, -5.33, 26.22], [-2.4, -1.91, 26.23]], "relaxed_positions_A": [[-1.29, -4.58, 7.26], [-2.06, -3.11, 6.56], [-0.04, -1.94, 9.13], [-1.62, -4.77, 9.04], [1.62, -2.9, 10.08], [-1.63, -2.86, 10.24], [1.65, -6.72, 11.25], [-3.31, -3.83, 11.17], [-1.66, -0.96, 13.16], [1.66, -2.88, 13.16], [-3.32, -3.84, 13.16], [-1.66, -2.88, 13.16], [-1.66, -0.96, 15.12], [-3.32, -3.84, 15.12], [1.66, -2.88, 16.17], [-1.66, -2.88, 16.17], [0.0, -1.92, 17.22], [-1.66, -4.79, 17.22], [0.0, -1.92, 19.18], [1.66, -2.88, 19.18], [-1.66, -4.79, 19.18], [-1.66, -2.88, 19.18], [-0.02, -1.92, 21.06], [-1.57, -4.79, 21.19], [-3.31, -5.75, 21.97], [-1.72, -2.83, 22.25], [1.66, -6.68, 23.15], [-3.38, -4.02, 23.25], [1.55, -3.45, 25.5], [0.64, -2.1, 24.59], [-2.95, -1.71, 7.26], [-0.4, -5.99, 6.56], [1.62, -4.82, 9.13], [0.04, -7.65, 9.04], [3.28, -5.78, 10.08], [0.03, -5.73, 10.24], [-0.01, -3.84, 11.25], [-1.65, -6.7, 11.17], [0.0, -3.84, 13.16], [0.0, 0.0, 13.16], [-1.66, -6.71, 13.16], [0.0, -5.75, 13.16], [0.0, -3.84, 15.12], [-1.66, -6.71, 15.12], [0.0, 0.0, 16.17], [0.0, -5.75, 16.17], [1.66, -4.79, 17.22], [0.0, -7.67, 17.22], [1.66, -4.79, 19.18], [0.0, 0.0, 19.18], [0.0, -7.67, 19.18], [0.0, -5.75, 19.18], [1.64, -4.78, 21.13], [-0.05, -7.68, 21.15], [-0.02, -0.04, 22.14], [0.02, -5.72, 22.35], [0.02, -3.49, 23.32], [-1.56, -6.82, 23.38], [-0.13, -0.59, 25.4], [-1.75, -7.18, 25.19], [1.83, -3.26, 45.24], [-0.72, -0.89, 45.24], [-2.11, -1.69, 43.97], [-1.76, -5.33, 43.97], [0.81, -3.85, 44.16], [-4.67, -3.18, 44.16], [0.44, -5.44, 44.16], [-0.99, -7.33, 44.16], [-0.76, -3.36, 44.16], [-3.11, -3.66, 44.16], [-0.5, -0.77, 42.8], [1.62, -3.38, 42.8], [-2.48, -1.9, 41.93], [-1.4, -5.12, 41.93], [-2.99, -6.03, 40.72], [-0.88, -0.98, 40.72], [-3.39, -2.43, 40.71], [-0.48, -4.59, 40.71], [-3.66, -4.01, 40.71], [-0.21, -3.01, 40.71], [-1.58, -7.63, 40.71], [1.03, -5.14, 40.71], [-1.37, -5.11, 39.48], [-2.5, -1.91, 39.48], [1.65, -3.34, 38.63], [-0.53, -0.8, 38.63], [-2.14, -1.71, 37.4], [-1.73, -5.3, 37.4], [0.76, -3.87, 37.4], [-4.63, -3.15, 37.4], [0.5, -5.46, 37.4], [-1.05, -7.31, 37.4], [-0.74, -3.32, 37.4], [-3.12, -3.7, 37.39], [-0.54, -0.8, 36.16], [1.65, -3.34, 36.16], [-2.51, -1.9, 35.32], [-1.36, -5.11, 35.32], [-2.97, -6.03, 34.08], [-0.9, -0.99, 34.08], [-3.39, -2.43, 34.08], [-0.48, -4.58, 34.08], [-3.65, -4.02, 34.08], [-0.22, -3.0, 34.08], [-1.58, -7.63, 34.08], [1.03, -5.14, 34.08], [-1.37, -5.11, 32.85], [-2.5, -1.91, 32.84], [1.65, -3.34, 32.0], [-0.53, -0.8, 32.0], [-2.15, -1.71, 30.75], [-1.73, -5.3, 30.77], [0.75, -3.87, 30.79], [-4.64, -3.16, 30.75], [0.47, -5.46, 30.78], [-1.04, -7.32, 30.76], [-0.76, -3.33, 30.77], [-3.12, -3.7, 30.76], [-0.56, -0.79, 29.51], [1.65, -3.34, 29.57], [-2.53, -1.92, 28.69], [-1.36, -5.12, 28.66], [-3.0, -6.0, 27.55], [-0.92, -1.03, 27.39], [-3.33, -2.46, 27.4], [-0.45, -4.68, 27.37], [-3.65, -4.04, 27.51], [-0.24, -3.06, 27.39], [-1.55, -7.64, 27.28], [1.08, -5.15, 27.55], [-1.28, -5.37, 26.17], [-2.44, -1.9, 26.2]], "largest_force_eV_per_A": 0.016}, "notes_on_the_results": {"warnings": ["InGaO₃'s bare levels, and so the dipole, are those of its partly filled plane, and may be far from a real surface's. So may the line-up, where the crystals hardly bond.", "The joined cell has rearranged, moving an atom of Ga in InGaO₃ by 1.7 Å, and another search could end elsewhere."]}, "run_times": ["structure search with the learned potential PET-MAD and D3 (132 atoms): 312 s on 16 vCPUs (AMD EPYC).", "r²SCAN+rVV10 potentials and edges of a bulk crystal in our DFT code, 2 runs (10 to 12 atoms): 6 to 7 s each on 16 vCPUs (AMD EPYC).", "HSE06 band edges of a bulk crystal in our DFT code, 2 runs (10 to 12 atoms): 8 to 29 s each on 16 vCPUs (AMD EPYC, Intel Xeon).", "r²SCAN+rVV10 relaxation of a slab in our DFT code, 3 runs (60 to 132 atoms): 59 to 946 s each on 16 vCPUs (AMD EPYC, Intel Xeon).", "r²SCAN+rVV10 single point of a slab in our DFT code, 3 runs (60 to 132 atoms): 25 to 201 s each on 16 vCPUs (AMD EPYC, Intel Xeon)."]}